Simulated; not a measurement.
{"formula": "AuScS2", "space_group": "R3m", "property": "infrared spectrum", "method": {"name": "r²SCAN, from the harmonic vibrations at Γ and the Born charges", "program": "dft", "known_error": "In our tests of r²SCAN on 200 measured infrared and Raman lines of 41 crystals, half of the frequencies were within 1.6% and nine in ten within 7%, soft ones worst, but no intensity was compared with a measurement."}, "notes": ["By symmetry, the optical modes are 3A1 + 3E, seen in both Raman and infrared spectra.", "Only a few kinds of bond are examined in naming a mode's motion, so it may also stretch others.", "The lines are at their harmonic, transverse frequencies, and a negative one is imaginary. Stability away from Γ wasn't calculated. Intensities are areas, averaged over directions and for a mole of the formula as it's written. A relative one has the largest as 100. Brackets give the direction of the field that is absorbed. Only the main shares of the kinetic energy are given.", "The values leave out spin–orbit coupling."], "caution": "Some of these results are doubtful; see the notes after them.", "structure": {"cell": {"a": 3.737, "c": 20.407}, "sites": [["Au", "3a", 0, 0, 0], ["Sc", "3a", 0, 0, 0.1524], ["S", "3a", 0, 0, 0.4129], ["S", "3a", 0, 0, 0.886]], "relaxed_in": "r²SCAN", "starting_structure": "a guess, made by putting other elements into another crystal's structure, and relaxing or resizing it with learned potentials"}, "values": {"infrared_active_lines": 6, "strongest_line_cm-1": null, "as_calculated_for_the_unstable_structure": {"strongest_line_cm-1": 238, "its_intensity_km_per_mol": 1029, "total_intensity_km_per_mol": 2412, "highest_polar_longitudinal_frequency_cm-1": 412, "lines": [{"frequency_cm-1": -78, "symmetry": "E (⊥ c)", "relative_intensity": 12, "raman_active": true, "kinetic_energy": "S 44%, Au 35%, Sc 20%"}, {"frequency_cm-1": 162, "symmetry": "A1 (∥ c)", "relative_intensity": 0, "raman_active": true, "kinetic_energy": "S 38%, Au 33%, Sc 28%", "motion": "stretches Au–S"}, {"frequency_cm-1": 188, "symmetry": "E (⊥ c)", "relative_intensity": 73, "raman_active": true, "kinetic_energy": "S 76%, Sc 24%"}, {"frequency_cm-1": 238, "symmetry": "E (⊥ c)", "relative_intensity": 100, "raman_active": true, "kinetic_energy": "S 59%, Sc 41%"}, {"frequency_cm-1": 301, "symmetry": "A1 (∥ c)", "relative_intensity": 27, "raman_active": true, "kinetic_energy": "S 60%, Sc 39%"}, {"frequency_cm-1": 394, "symmetry": "A1 (∥ c)", "relative_intensity": 21, "raman_active": true, "kinetic_energy": "S 80%, Sc 18%", "motion": "stretches Au–S"}]}}, "ground_state": {"method": "r²SCAN", "program": "dft", "energy_above_hull_meV_per_atom": 162, "magnetic_order": "none"}, "notes_on_the_results": {"notes": ["No line or strength counts as a value, since the structure is unstable.", "The Born charges, as means over directions and each element's atoms, are 1.22 for Au, 4.04 for Sc and −2.63 for S. A line's dipole needn't follow from the mean Born charges, since their principal values run from 0.80 to 1.44 for Au and from −3.30 to −1.83 for S.", "An imaginary frequency means that in r²SCAN the crystal would distort along that vibration. Moving the atoms along the vibration at 78i cm⁻¹ would lower the space group to Cm, or further, depending on how its components are combined.", "The remaining notes are on the crystal's structure and ground state.", "Learned potentials relaxed some other structures of this formula and put them higher, and DFT didn't calculate them, so one may still be lower.", "At its size, the gap in r²SCAN is typically 20 to 40% too narrow, by our tests, and can be under half the real one."]}, "run_times": {"this_property": ["r²SCAN DFPT Γ-point phonons, permittivity and Born charges with their ground state (4 atoms, 196 k-points, further k-points of its own for the field's response): 56 s on 4 vCPUs (Intel Xeon)."]}}